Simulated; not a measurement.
{"material": "amorphous Al₅₁Sr₂₉Si₂₀ oxide", "family": "silicate, aluminate and oxynitride glasses", "design": {"Al": 51, "Mg": 0, "Sr": 29, "La": 0, "Y": 0, "Sc": 0, "Ta": 0, "Ti": 0, "nitrogen": 0}, "nominal_atomic_percent": {"Al": 20.77, "Sr": 11.81, "Si": 8.15, "O": 59.27}, "method": "One small cell of this glass, which a learned potential quenched from the melt. r²SCAN in the DFT code relaxed the atoms without spin, in a cell whose volume the potential had set, and HSE06 was run on the result. A gap lies between a cell's highest filled and lowest empty levels at Γ, so tail and defect states count. The formation energy is from the elements' crystals and O₂ and N₂ molecules, with no correction. The quench is many orders of magnitude faster than any real melt's, and the glass has no hydrogen or pores, so a deposited film may be denser or lighter. This composition may crystallise or unmix when it is really melted.", "check_against_measurements": "None of these values has been checked against measurements.", "atoms_in_the_cell": {"Al": 16, "O": 46, "Si": 6, "Sr": 10}, "shows_crystalline_order": false, "formation_energy_ev_per_atom": -3.175, "r2scan_gap_ev": 3.728, "hse06_gap_ev": 4.766, "relaxation": {"converged": true, "steps": 7, "energy_change_ev": -0.056, "largest_force_left_ev_per_angstrom": 0.033}, "structure_from_the_learned_potential": {"cubic_cell_side_angstrom": 10.339, "positions_angstrom": {"Al": [[0.722, 5.416, 0.292], [4.779, 2.507, 5.067], [9.37, 6.76, 5.707], [9.28, 2.021, 3.151], [7.658, 10.259, 2.223], [4.582, 9.577, 4.73], [5.669, 2.549, 1.956], [5.486, 4.95, 3.043], [2.404, 5.869, 2.495], [9.475, 3.631, 5.698], [7.155, 0.641, 9.172], [4.257, 0.405, 0.056], [1.697, 0.444, 8.648], [2.585, 6.385, 8.804], [1.852, 8.368, 6.44], [9.814, 4.942, 3.12]], "O": [[5.868, 4.266, 1.392], [5.986, 8.567, 5.128], [5.491, 3.227, 3.606], [0.597, 7.552, 5.499], [8.676, 0.408, 3.595], [5.25, 0.819, 5.093], [1.849, 10.193, 3.042], [2.747, 7.12, 7.24], [6.482, 6.318, 3.452], [2.25, 4.891, 1.022], [1.105, 9.637, 7.422], [1.213, 4.978, 3.483], [9.85, 5.788, 1.539], [7.155, 4.508, 8.272], [4.274, 1.952, 1.012], [3.875, 5.509, 3.328], [7.485, 6.708, 9.638], [10.263, 1.712, 1.669], [10.185, 2.424, 4.622], [8.034, 2.843, 6.37], [2.431, 4.583, 8.326], [8.405, 7.802, 4.657], [3.075, 2.745, 4.863], [3.388, 9.455, 0.868], [4.11, 6.578, 9.605], [7.011, 8.707, 2.667], [8.739, 3.622, 2.732], [8.753, 6.561, 7.327], [3.194, 9.292, 5.737], [0.616, 0.117, 9.971], [7.695, 9.797, 8.022], [6.068, 6.656, 7.251], [5.41, 3.446, 6.433], [4.278, 9.005, 3.141], [2.108, 7.625, 2.376], [5.887, 10.106, 10.093], [0.174, 4.051, 9.591], [1.368, 2.089, 8.075], [6.952, 1.438, 1.846], [0.359, 4.104, 6.853], [8.597, 1.471, 9.89], [9.273, 5.203, 4.85], [3.415, 0.404, 8.867], [1.051, 6.754, 9.566], [6.407, 2.082, 8.433], [8.959, 9.763, 1.084]], "Si": [[7.316, 6.2, 8.096], [2.866, 9.112, 2.361], [6.895, 7.772, 4.024], [1.048, 3.667, 8.26], [9.74, 0.752, 0.455], [6.749, 3.219, 7.315]], "Sr": [[10.217, 8.585, 3.06], [1.637, 1.036, 5.573], [5.619, 7.699, 0.811], [8.214, 4.016, 0.328], [2.565, 5.068, 5.624], [2.195, 2.59, 2.477], [4.493, 4.138, 9.653], [7.604, 0.215, 5.802], [9.494, 8.344, 9.068], [4.866, 8.536, 7.797]]}}, "structure_relaxed_by_dft": {"cubic_cell_side_angstrom": 10.339, "positions_angstrom": {"Al": [[0.719, 5.441, 0.293], [4.793, 2.491, 5.071], [9.371, 6.757, 5.714], [9.284, 2.025, 3.164], [7.66, 10.255, 2.256], [4.572, 9.555, 4.72], [5.672, 2.536, 1.961], [5.497, 4.935, 3.028], [2.407, 5.863, 2.48], [9.492, 3.639, 5.694], [7.158, 0.627, 9.17], [4.243, 0.402, 0.062], [1.682, 0.469, 8.66], [2.578, 6.411, 8.819], [1.84, 8.391, 6.455], [9.831, 4.94, 3.119]], "O": [[5.878, 4.252, 1.373], [5.982, 8.557, 5.132], [5.486, 3.224, 3.605], [0.577, 7.595, 5.508], [8.692, 0.413, 3.62], [5.253, 0.801, 5.076], [1.858, 10.167, 3.06], [2.733, 7.139, 7.249], [6.486, 6.307, 3.455], [2.236, 4.879, 1.015], [1.094, 9.671, 7.421], [1.229, 4.98, 3.491], [9.854, 5.797, 1.551], [7.167, 4.49, 8.274], [4.268, 1.943, 1.035], [3.886, 5.5, 3.291], [7.471, 6.705, 9.612], [10.257, 1.702, 1.683], [10.22, 2.44, 4.616], [8.052, 2.84, 6.359], [2.423, 4.604, 8.334], [8.393, 7.793, 4.664], [3.088, 2.747, 4.868], [3.377, 9.444, 0.865], [4.11, 6.579, 9.613], [7.01, 8.702, 2.677], [8.747, 3.623, 2.726], [8.753, 6.554, 7.331], [3.177, 9.305, 5.732], [0.598, 0.128, 9.978], [7.712, 9.783, 8.036], [6.072, 6.618, 7.224], [5.436, 3.434, 6.427], [4.272, 8.957, 3.139], [2.1, 7.614, 2.36], [5.872, 10.104, 10.084], [0.156, 4.09, 9.579], [1.342, 2.116, 8.079], [6.958, 1.431, 1.878], [0.368, 4.146, 6.842], [8.578, 1.486, 9.914], [9.276, 5.208, 4.835], [3.396, 0.447, 8.884], [1.051, 6.785, 9.582], [6.42, 2.051, 8.396], [8.942, 9.764, 1.091]], "Si": [[7.312, 6.181, 8.08], [2.867, 9.094, 2.357], [6.888, 7.763, 4.027], [1.035, 3.697, 8.255], [9.721, 0.755, 0.467], [6.773, 3.207, 7.312]], "Sr": [[10.235, 8.58, 3.056], [1.662, 1.04, 5.57], [5.615, 7.701, 0.803], [8.214, 4.03, 0.318], [2.599, 5.076, 5.618], [2.197, 2.614, 2.47], [4.471, 4.138, 9.641], [7.597, 0.194, 5.824], [9.482, 8.333, 9.054], [4.888, 8.497, 7.773]]}}, "run_times": ["a learned potential's quench at 7 K/ps in LAMMPS, 4 melts to a run, 4 runs (398 to 403 atoms): 4,617 to 4,876 s each on 4 vCPUs (Intel Xeon).", "a learned potential's quench of 6 small cells in LAMMPS (79 atoms): 135 s on 4 vCPUs (Intel Xeon).", "r²SCAN relaxation, 6 runs (76 to 79 atoms): 25 to 61 s each on 16 vCPUs (AMD EPYC, Intel Xeon).", "r²SCAN single point, 6 runs (76 to 79 atoms): 5 to 16 s each on 16 vCPUs (AMD EPYC, Intel Xeon).", "HSE06 single point, 6 runs (76 to 79 atoms): 14 to 71 s each on 16 vCPUs (AMD EPYC, Intel Xeon)."]}